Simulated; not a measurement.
{"formula": "Ag9BS6", "space_group": "P1", "property": "Seebeck coefficient against doping and temperature", "of": {"carriers": "electrons"}, "method": {"name": "Boltzmann equation at a constant relaxation time, on HSE06's bands with spin–orbit coupling, as our own script fitted them to its levels and r²SCAN's", "program": "The DFT code and BoltzTraP2 26.3.1", "known_error": "In our tests on 16 doped crystals with gaps under 1 eV in r²SCAN, it missed 66 measured coefficients by 20 μV/K in the median, and nine in ten by under 70."}, "notes": ["BoltzTraP2 interpolated the bands from 483 k-points that symmetry leaves distinct, and misses further points near the edges by about 1 meV.", "Each mass is that of one parabolic band with as many electrons and the same conductivity or Seebeck coefficient.", "The values without an axis are for grains of all orientations side by side. In so low a symmetry the axes are the conductivity's principal ones, which are found anew at each doping and temperature.", "While one sign of carrier conducts, the coefficient depends on how the relaxation time changes with energy, and not on its length. The second set of values has scattering in proportion to the density of states, which in doped crystals missed measurements by more, nearly always falling short, and sometimes had the wrong sign.", "The highest power factor is sought among the dopings of 10¹⁷ to 10²¹ per cm³ that give the coefficient the carriers' own sign, and leave the Fermi level within 0.5 eV of the gap.", "Doping only moves the Fermi level in the static crystal's bands, which is crude at 10²¹ per cm³. Phonon drag and polarons are left out, and whether the crystal can be so doped or so heated isn't calculated.", "The remaining notes are on the crystal's structure and ground state.", "r²SCAN puts Cu's and Ag's filled d levels too high, so such a compound's gap is typically 0.6 to 1.1 eV too narrow, and can close."], "caution": "Some of these results are doubtful; see the notes after them.", "structure": {"cell": {"a": 7.466, "b": 7.469, "c": 7.486, "alpha": 90.58, "beta": 119.22, "gamma": 119.44}, "sites": [["Ag", "1a", 0, 0, 0], ["Ag", "1a", 0.0145, 0.2612, 0.3816], ["Ag", "1a", 0.3261, 0.1055, 0.4981], ["Ag", "1a", 0.339, 0.3267, 0.8968], ["Ag", "1a", 0.4026, 0.7879, 0.3891], ["Ag", "1a", 0.5687, 0.5844, 0.6983], ["Ag", "1a", 0.7537, 0.389, 0.4617], ["Ag", "1a", 0.8292, 0.8147, 0.4182], ["Ag", "1a", 0.8626, 0.3636, 0.8887], ["B", "1a", 0.3856, 0.8637, 0.9057], ["S", "1a", 0.1652, 0.7628, 1.0017], ["S", "1a", 0.186, 0.7625, 0.5896], ["S", "1a", 0.3651, 0.3875, 0.3179], ["S", "1a", 0.5949, 0.7522, 1.0084], ["S", "1a", 0.6025, 0.1794, 0.0273], ["S", "1a", 0.8698, 0.1226, 0.6392]], "relaxed_in": "r²SCAN", "starting_structure": "a guess, made by putting other elements into another crystal's structure, and relaxing or resizing it with learned potentials"}, "values": {"net_doping_per_cm3": [1e+18, 1e+19, 1e+20, 1e+21], "seebeck_coefficient_microvolt_per_K": {"300 K": [-280, -114, -30, null], "600 K": [-373, -187, -59, null], "900 K": [-428, -238, -88, null]}, "seebeck_coefficient_with_scattering_by_density_of_states_microvolt_per_K": {"300 K": [-224, -75, -9, null], "600 K": [-316, -136, -21, null], "900 K": [-368, -180, -37, null]}, "seebeck_coefficient_by_axis_microvolt_per_K": {"best conducting": {"300 K": [-277, -112, -29, null], "600 K": [-370, -184, -58, null], "900 K": [-425, -234, -85, null]}, "second": {"300 K": [-282, -116, -31, null], "600 K": [-377, -191, -62, null], "900 K": [-433, -242, -91, null]}, "third": {"300 K": [-280, -115, -29, null], "600 K": [-374, -188, -59, null], "900 K": [-429, -238, -88, null]}}, "conductivity_over_relaxation_time_1e18_per_ohm_m_s": {"300 K": [0.14, 1.3, 10, null], "600 K": [0.13, 1.3, 10, null], "900 K": [0.12, 1.2, 9.7, null]}, "conductivity_over_relaxation_time_by_axis_1e18_per_ohm_m_s": {"best conducting": {"300 K": [0.17, 1.6, 11, null], "600 K": [0.15, 1.5, 11, null], "900 K": [0.14, 1.4, 11, null]}, "second": {"300 K": [0.13, 1.3, 10, null], "600 K": [0.13, 1.2, 10, null], "900 K": [0.12, 1.2, 9.9, null]}, "third": {"300 K": [0.12, 1.2, 9.1, null], "600 K": [0.12, 1.1, 8.9, null], "900 K": [0.11, 1.0, 8.6, null]}}, "undoped_seebeck_coefficient_microvolt_per_K": {"900 K": -548}, "undoped_seebeck_coefficient_with_scattering_by_density_of_states_microvolt_per_K": {"900 K": -622}, "undoped_seebeck_coefficient_by_axis_microvolt_per_K": {"best conducting": {"900 K": -568}, "second": {"900 K": -527}, "third": {"900 K": -546}}, "undoped_conductivity_over_relaxation_time_1e18_per_ohm_m_s": {"900 K": 0.0067}, "undoped_conductivity_over_relaxation_time_by_axis_1e18_per_ohm_m_s": {"best conducting": {"900 K": 0.0077}, "second": {"900 K": 0.0066}, "third": {"900 K": 0.006}}, "undoped_carriers_of_each_sign_per_cm3": {"900 K": 5.1e+16}, "fermi_level_above_the_conduction_band_bottom_eV": {"300 K": [-0.01, 0.08, 0.35, null], "600 K": [-0.09, 0.05, 0.34, null], "900 K": [-0.19, 0.01, 0.32, null]}, "conductivity_mass_in_electron_masses": {"300 K": [0.2, 0.21, 0.27, null], "600 K": [0.21, 0.22, 0.28, null], "900 K": [0.23, 0.24, 0.29, null]}, "seebeck_mass_in_electron_masses": {"300 K": [0.19, 0.2, 0.21, null], "600 K": [0.2, 0.2, 0.22, null], "900 K": [0.2, 0.2, 0.22, null]}, "highest_power_factor_over_relaxation_time_1e10_W_per_m_K2_s": {"300 K": 1.8, "600 K": 4.8, "900 K": 8.3}, "doping_at_that_power_factor_per_cm3": {"300 K": 8e+18, "600 K": 2e+19, "900 K": 4e+19}, "seebeck_coefficient_at_that_power_factor_microvolt_per_K": {"300 K": -125, "600 K": -139, "900 K": -140}, "gap_of_these_bands_eV": 1.17}, "ground_state": {"method": "r²SCAN", "program": "dft", "energy_above_hull_meV_per_atom": 0, "magnetic_order": "none"}, "notes_on_the_results": {"notes": ["The bands are r²SCAN's, corrected by a fit to HSE06's own levels at 44 k-points. Near the edges the fit misses a point that is left out of it by about 5 meV, on average.", "The bands have a gap of 1.17 eV, against a gap of 0.63 eV in r²SCAN with spin–orbit coupling.", "Within 0.3 eV of their bottom, the conduction bands have minima at Γ (one valley).", "The undoped values hang on the gap, and the coefficient above all on the assumption that electrons and holes have the same relaxation time. At 900 K they hold only for a perfect crystal, since a real one's defects can outnumber so few carriers. At 300 and 600 K the gap is too wide for the sums to give them.", "A null Seebeck coefficient at one doping is where the Fermi level would lie over 0.5 eV beyond the gap, which wasn't calculated."]}, "run_times": {"this_property": ["r²SCAN+SOC single point with band energies, 11 runs (16 atoms, 4×4×4 k-mesh): from 50 s (bands at 40 k-points) to 3.5 min (bands at 74 k-points) on 16 vCPUs, summing to 23 min.", "Gaussian-process model of a hybrid's correction to the bands, 3 runs: 3 to 5 s each on 4 vCPUs (Intel Xeon), summing to 12 s.", "HSE06+SOC single point with band energies, 5 runs (16 atoms, 3×3×3 k-mesh, bands at 6 k-points, light settings): 4.0 to 5.8 min each on 32 vCPUs (Intel Xeon), summing to 25 min.", "BoltzTraP2, band interpolation and Boltzmann transport (16 atoms, 14 bands, 483 irreducible k-points): 26 s on 4 vCPUs (Intel Xeon).", "BoltzTraP2, band interpolation and search for valleys (16 atoms, 14 bands, 483 irreducible k-points): 22 s on 4 vCPUs (Intel Xeon).", "Together these used 19 vCPU-hours."]}}